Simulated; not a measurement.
{"series": "O replaced by 2 Cl (9 for each (1×1) cell), on bare (111) faces of the class: oxide", "what_changes": "the material, and with it the slab's cell and thickness", "about": "These values are gathered from the members' own records, and the series may have further members that aren't given here. A pair of members is compared in the methods that have both. The methods disagree on it if two put it in opposite orders, each by more than any stated margin, and it's otherwise too close to tell if one is within that margin. Signs are counted likewise. A percentage is null where the mean size is within the margin. Agreement between methods doesn't show that they're right.", "quantities": [{"quantity": "the mean energy of O(surface) + 2 HCl(g) → 2 Cl(surface) + H₂O(g), in eV", "methods_and_checks": ["r²SCAN+rVV10, on the lowest structures that a search on learned potentials and DFT's relaxations found. A mean or a change counts from the starting surface. RPBE, rev-vdW-DF2 and HSE06 are single points on the r²SCAN+rVV10 structures and lattice, and of those only rev-vdW-DF2 has dispersion. The cell keeps the untreated lattice, so a modified layer can be strained. Energies have no zero-point, thermal or spin–orbit terms, and none is a barrier. These values haven't been checked against measurements."], "members": [{"member": "bare bixbyite In₂O₃(111), at 5.1 per nm²", "note": "Back bonds broken in the cell, besides those of the atoms that were exchanged: 3. Added atoms that lie beneath a neighbour: 0. Atoms other than H, N, O, S and halogens that lie over 1.2 Å from the starting places that they best match: 1 In (up to 6.8 Å; 1 lifted by over 1.5 Å, and at most 3.3). New bonds among the surface's own atoms: 3 In–O.", "r²SCAN+rVV10": -1.96, "RPBE": -1.1, "rev-vdW-DF2": -1.71, "HSE06": -1.65}, {"member": "bare bixbyite Y₂O₃(111), at 4.6 per nm²", "note": "Back bonds broken in the cell, besides those of the atoms that were exchanged: 6. Added atoms that lie beneath a neighbour: 2. Atoms other than H, N, O, S and halogens that lie over 1.2 Å from the starting places that they best match: 1 Y (up to 1.4 Å). New bonds among the surface's own atoms: 10 Y–O.", "r²SCAN+rVV10": -2.77, "RPBE": -1.69, "rev-vdW-DF2": -2.43, "HSE06": -2.37}], "agreement": {"margin": 0.03, "all methods": {"on_each_member's_sign": {"agree": 2, "disagree": 0}, "on_each_pair's_order": {"agree": 1, "disagree": 0}}, "RPBE against r²SCAN+rVV10": {"on_each_member's_sign": {"agree": 2, "disagree": 0}, "on_each_pair's_order": {"agree": 1, "disagree": 0}, "mean_difference": 0.97, "mean_absolute_difference_as_percent_of_the_mean_size": 41.0, "mean_absolute_difference_in_changes_between_members_as_percent_of_their_mean_size": 27.2}, "rev-vdW-DF2 against r²SCAN+rVV10": {"on_each_member's_sign": {"agree": 2, "disagree": 0}, "on_each_pair's_order": {"agree": 1, "disagree": 0}, "mean_difference": 0.295, "mean_absolute_difference_as_percent_of_the_mean_size": 12.5, "mean_absolute_difference_in_changes_between_members_as_percent_of_their_mean_size": 11.1}, "HSE06 against r²SCAN+rVV10": {"on_each_member's_sign": {"agree": 2, "disagree": 0}, "on_each_pair's_order": {"agree": 1, "disagree": 0}, "mean_difference": 0.355, "mean_absolute_difference_as_percent_of_the_mean_size": 15.0, "mean_absolute_difference_in_changes_between_members_as_percent_of_their_mean_size": 11.1}}}, {"quantity": "the rise of the vacuum level over the slab's inside, in eV", "methods_and_checks": ["r²SCAN+rVV10, on the lowest structures that a search on learned potentials and DFT's relaxations found. A mean or a change counts from the starting surface. RPBE, rev-vdW-DF2 and HSE06 are single points on the r²SCAN+rVV10 structures and lattice, and of those only rev-vdW-DF2 has dispersion. The cell keeps the untreated lattice, so a modified layer can be strained. Energies have no zero-point, thermal or spin–orbit terms, and none is a barrier. These values haven't been checked against measurements. A rebuilt layer's shift of levels depends on the structure that its search ended in, which all the methods share. In 76 such layers a second search moved it by a mean 22% (0.24 eV) in r²SCAN+rVV10, and by up to 2 eV, with a change of sign. It moved 78 plain overlayers' shifts by a mean 4%, and seven of those by 0.05 to 0.5 eV."], "members": [{"member": "bare bixbyite In₂O₃(111), at 5.1 per nm²", "r²SCAN+rVV10": 1.72, "RPBE": 1.72, "rev-vdW-DF2": 1.56, "HSE06": 1.83}, {"member": "bare bixbyite Y₂O₃(111), at 4.6 per nm²", "r²SCAN+rVV10": 1.29, "RPBE": 1.32, "rev-vdW-DF2": 1.18, "HSE06": 1.29}], "agreement": {"margin": 0.03, "all methods": {"on_each_member's_sign": {"agree": 2, "disagree": 0}, "on_each_pair's_order": {"agree": 1, "disagree": 0}}, "RPBE against r²SCAN+rVV10": {"on_each_member's_sign": {"agree": 2, "disagree": 0}, "on_each_pair's_order": {"agree": 1, "disagree": 0}, "mean_difference": 0.015, "mean_absolute_difference_as_percent_of_the_mean_size": 1.0, "mean_absolute_difference_in_changes_between_members_as_percent_of_their_mean_size": 7.0}, "rev-vdW-DF2 against r²SCAN+rVV10": {"on_each_member's_sign": {"agree": 2, "disagree": 0}, "on_each_pair's_order": {"agree": 1, "disagree": 0}, "mean_difference": -0.135, "mean_absolute_difference_as_percent_of_the_mean_size": 9.0, "mean_absolute_difference_in_changes_between_members_as_percent_of_their_mean_size": 11.6}, "HSE06 against r²SCAN+rVV10": {"on_each_member's_sign": {"agree": 2, "disagree": 0}, "on_each_pair's_order": {"agree": 1, "disagree": 0}, "mean_difference": 0.055, "mean_absolute_difference_as_percent_of_the_mean_size": 3.7, "mean_absolute_difference_in_changes_between_members_as_percent_of_their_mean_size": 25.6}}}]}